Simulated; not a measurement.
{"formula": "Ag2AsO4", "space_group": "Fddd", "property": "band gap", "method": {"name": "HSE06, without phonons or spin–orbit coupling", "program": "dft", "known_error": "In our tests HSE06 and r²SCAN disagreed on which magnets are half-metals, as on Co₂MnSi and Co₂FeSi, and we have no test of one spin's gap against measurement."}, "notes": ["HSE06 exaggerates a metal's splitting of the spins, and can make a half-metal of one that really has no such gap, or no moments.", "The calculation keeps the crystal's symmetry, so it could miss a gap that needs orbitals or charges to order, or atoms to pair.", "The remaining notes are on the crystal's structure and ground state.", "Without a U, r²SCAN can turn an insulating oxide or halide with moments into a metal.", "r²SCAN can give a metal moments that are too large, or that the real one lacks, and can choose the wrong order."], "structure": {"origin_choice": 2, "cell": {"a": 6.004, "b": 10.285, "c": 12.273}, "sites": [["Ag", "16f", 0.125, 0.4521, 0.125], ["As", "8a", 0.125, 0.125, 0.125], ["O", "32h", 0.0344, 0.2741, 0.4524]], "relaxed_in": "r²SCAN", "starting_structure": "a guess, made by putting other elements into another crystal's structure, and relaxing or resizing it with learned potentials"}, "values": {"band_gap_eV": 0.0, "gap_of_one_spin_eV": 2.73, "sizes_of_the_largest_moments_within_atomic_spheres_μB": {"Ag": 0.27, "O": 0.11}}, "ground_state": {"method": "r²SCAN", "program": "dft", "energy_above_hull_meV_per_atom": 0, "band_gap_eV": 0.0, "magnetic_order": "ferromagnetic"}, "notes_on_the_results": {"notes": ["The valence and conduction bands overlap, by at least 0.30 eV.", "It is a half-metal in HSE06: the majority spin has a gap of 2.73 eV, with the Fermi level about 0.8 eV above the gap's lower edge.", "In r²SCAN it is a half-metal too."]}, "run_times": {"this_property": ["HSE06 single point with band energies (14 atoms, 105 k-points, bands at 15 k-points, spin-polarised): 75 s on 16 vCPUs (AMD EPYC).", "PBEsol+U single point (14 atoms, 3×3×3 k-mesh, spin-polarised): 8 s on 4 vCPUs (AMD EPYC).", "HSE06 single point (14 atoms, 105 k-points, spin-polarised): 45 s on 16 vCPUs (AMD EPYC).", "Together these used 33 vCPU-minutes."]}}